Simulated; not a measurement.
{"title": "Cu dissolved in ordered TiTaN₂", "series": ["Cu in conducting nitrides, between the sites", "Cu in conducting nitrides, on a metal's site", "Cu in conducting nitrides, on a non-metal's site", "Guests in ordered TiTaN₂, between the sites", "Guests in ordered TiTaN₂, on the N site", "Guests in ordered TiTaN₂, on the Ta site", "Guests in ordered TiTaN₂, on the Ti site"], "method": "Plane-wave PAW DFT in our DFT code, in a neutral periodic cell of the ideal crystal, of fixed size, at 0 K, with no zero-point energy or spin–orbit coupling. The learned potential PET-OMat-S 1.0 proposed starting structures, and gives none of the values. r²SCAN relaxed them with quicker settings: a 2×2×2 k-mesh, a smearing of 0.2 eV, coarser grids, larger cores for a host's late metals, and plane waves that fade out around 390 eV. r²SCAN's energies are single points at those structures, on a 6×6×6 mesh (interpolated from a coarser one) with that cutoff at 510 eV and a search for lower electronic and magnetic states, and are extrapolated from a smearing of 0.1 eV to none. PBEsol, RPBE and optB86b-vdW gave single points on the coarse mesh, with spin only where r²SCAN has moments and with those structures stretched to each one's own lattice, and take r²SCAN's correction for the mesh. Tantalum has 13 valence electrons.", "definitions": "A solution energy is that of putting one guest atom in the crystal, and is positive where that costs energy. The guest comes from face-centred cubic Cu. A removed host atom joins its own pure element (hexagonal close-packed Ti; body-centred cubic Ta; N₂ gas), so energies for different sites aren't for one equilibrium. A relaxation volume is by how much the defect would swell the crystal at a fixed shape (which the bulk modulus also assumes), from the cell's pressure. The strain energy is roughly what that swelling would take off the solution energy, and hasn't been taken off.", "known_errors": "These solution energies haven't been checked against measurements. In tests, a final mesh 1.6 times as dense moved 9 solution energies by 0.03 eV on average (0.9% of their size, and 0.06 eV at most). Cells of twice the size moved 15 solution energies by 0.05 eV on average (1.4% of their size, and 0.19 eV at most). VASP in our DFT code's place moved 9 solution energies by 0.01 eV on average (0.3% of their size, and 0.03 eV at most).", "host": {"name": "ordered TiTaN₂", "structure": "rock salt with its two metals in the γ-LiFeO₂ order, as a model of the random alloy", "space_group": "I4_1/amd (141)", "r²SCAN lattice constants, Å": [4.319, 4.319, 8.647], "r²SCAN bulk modulus, GPa": 322, "supercell": "128 sites, at least 12.22 Å from their images", "formation energy, eV per atom": {"r²SCAN": -1.5, "PBEsol": -1.53, "RPBE": -1.12, "optB86b-vdW": -1.53}, "r²SCAN mean Bader charges, e": {"Ti": 1.74, "Ta": 2.06, "N": -1.9}}, "sites": {"on the Ti site": {"solution energy, eV": {"against pure Ti": {"r²SCAN": 3.69, "PBEsol": 4.32, "RPBE": 3.71, "optB86b-vdW": 4.12}}, "agreement": "r²SCAN, PBEsol, RPBE and optB86b-vdW put it from 3.69 to 4.32 eV, a spread of 17% of r²SCAN's value.", "in r²SCAN": {"guest's nearest atoms' distances, Å": {"N": [2.05, 2.06, 2.12, 2.29, 2.36, 2.44]}, "guest's Bader charge, e": 0.73, "guest's Bader volume, Å³": 9.1, "guest's moment, μB": 0.0, "relaxation volume, Å³": 1.7, "those distances in the perfect crystal, Å": {"N": [2.14, 2.14, 2.16, 2.16, 2.16, 2.16]}, "guest's distance from the site, Å": 0.33, "largest move of a host atom, Å": 0.11, "strain energy of the fixed cell, eV": 0.0, "atoms around the guest (x y z from it, Å)": "N 0.22 -0.20 2.03; N -2.05 -0.17 -0.20; N 0.21 2.10 -0.20; N 0.23 -0.15 -2.28; N 0.22 -2.35 -0.19; N 2.42 -0.20 -0.24; Ti 0.26 1.98 1.93; Ta -1.98 -0.17 2.00; Ta -1.98 2.04 -0.21; Ti -1.88 -0.16 -2.35; Ta -1.90 -2.36 -0.19; Ta 2.37 1.91 -0.14; Ta 2.38 -0.09 1.92; Ta 0.22 1.92 -2.38; Ti 0.23 -2.39 1.97; Ta 0.21 -2.23 -2.39; Ta 2.34 -2.31 -0.18; Ti 2.32 -0.16 -2.36; N -1.91 1.96 1.97"}}, "on the Ta site": {"solution energy, eV": {"against pure Ta": {"r²SCAN": 2.02, "PBEsol": 2.98, "RPBE": 2.28, "optB86b-vdW": 2.69}}, "agreement": "r²SCAN, PBEsol, RPBE and optB86b-vdW put it from 2.02 to 2.98 eV, a spread of 48% of r²SCAN's value.", "in r²SCAN": {"guest's nearest atoms' distances, Å": {"N": [2.08, 2.08, 2.19, 2.2, 2.37, 2.37]}, "guest's Bader charge, e": 0.73, "guest's Bader volume, Å³": 9.0, "guest's moment, μB": 0.0, "relaxation volume, Å³": 0.3, "those distances in the perfect crystal, Å": {"N": [2.16, 2.16, 2.16, 2.16, 2.19, 2.19]}, "guest's distance from the site, Å": 0.23, "largest move of a host atom, Å": 0.13, "strain energy of the fixed cell, eV": 0.0, "atoms around the guest (x y z from it, Å)": "N -0.01 2.07 0.18; N 0.00 -0.13 -2.08; N -2.18 -0.17 0.19; N 2.19 -0.14 0.19; N 0.01 -2.37 0.16; N 0.01 -0.17 2.37; Ti 0.01 2.00 -1.92; Ta 2.13 -0.20 -1.94; Ta -2.12 -0.18 -1.94; Ti 2.12 1.95 0.15; Ti -2.14 1.93 0.16; Ti 0.00 -2.25 -1.90; Ta 0.01 1.92 2.32; Ti -2.10 -2.25 0.17; Ti 2.12 -2.23 0.18; Ti -2.12 -0.14 2.25; Ti 2.13 -0.15 2.24; Ta 0.00 -2.23 2.27"}}, "on the N site": {"solution energy, eV": {"against pure N": {"r²SCAN": 5.63, "PBEsol": 5.73, "RPBE": 4.91, "optB86b-vdW": 5.64}}, "agreement": "r²SCAN, PBEsol, RPBE and optB86b-vdW put it from 4.91 to 5.73 eV, a spread of 15% of r²SCAN's value.", "in r²SCAN": {"guest's nearest atoms' distances, Å": {"Ti": [2.26, 2.31, 2.31], "Ta": [2.34, 2.34, 2.39]}, "guest's Bader charge, e": -1.29, "guest's Bader volume, Å³": 14.4, "guest's moment, μB": 0.0, "relaxation volume, Å³": 10.3, "those distances in the perfect crystal, Å": {"Ti": [2.14, 2.16, 2.16], "Ta": [2.16, 2.16, 2.19]}, "guest's distance from the site, Å": 0.07, "largest move of a host atom, Å": 0.19, "strain energy of the fixed cell, eV": 0.08, "atoms around the guest (x y z from it, Å)": "Ti 0.00 -0.01 2.26; Ti 0.05 -2.31 -0.14; Ti -0.06 2.31 -0.13; Ta 2.34 0.06 -0.14; Ta -2.34 -0.06 -0.15; Ta 0.00 0.02 -2.39; N -0.03 -2.15 2.05; N 0.03 2.14 2.07; N -2.18 0.04 2.08; N 2.18 -0.04 2.09; N 2.19 -2.13 -0.12; N -2.19 2.14 -0.12; N 2.15 2.19 -0.10; N -2.16 -2.20 -0.09; N -0.01 -2.19 -2.24; N 0.01 2.19 -2.24; N 2.16 -0.01 -2.30; N -2.16 0.01 -2.31"}}, "added, as an interstitial": {"solution energy, eV": {"r²SCAN": 7.09, "PBEsol": 7.65, "RPBE": 7.24, "optB86b-vdW": 7.48}, "agreement": "r²SCAN, PBEsol, RPBE and optB86b-vdW put it from 7.09 to 7.65 eV, a spread of 8% of r²SCAN's value.", "in r²SCAN": {"form": "The guest lies off the sites, 1.71 Å from the nearest.", "guest's nearest atoms' distances, Å": {"N": [1.88, 1.88, 2.03, 2.03], "Ti": [2.21, 2.21], "Ta": [2.38, 2.38]}, "guest's Bader charge, e": 0.46, "guest's Bader volume, Å³": 8.0, "guest's moment, μB": 0.0, "relaxation volume, Å³": 18.3, "atoms around the guest (x y z from it, Å)": "N -1.20 -0.83 1.18; N 1.20 -0.83 -1.18; N -1.07 1.34 -1.08; N 1.07 1.34 1.08; Ti -1.39 -1.02 -1.38; Ti 1.39 -1.02 1.38; Ta -1.26 1.56 1.27; Ta 1.26 1.56 -1.27; N -1.06 -3.00 -1.07; N 1.06 -3.00 1.07; Ta 1.13 -3.03 -1.16; Ta -1.13 -3.03 1.16", "strain energy of the fixed cell, eV": 0.26}}}, "run_times": ["r²SCAN relaxation of the perfect supercell, in our DFT code (128 atoms): 82 s on 16 vCPUs (AMD EPYC).", "r²SCAN single points at the full cutoff, on the fine mesh with a search for lower electronic states, and on the coarse mesh, in our DFT code, 7 runs (128 to 129 atoms): 697 to 1,303 s each on 32 vCPUs (AMD EPYC, Intel Xeon).", "single points in PBEsol, RPBE, optB86b-vdW, in our DFT code, 5 runs (128 to 129 atoms): 118 to 1,005 s each on 8 vCPUs (AMD EPYC, Intel Xeon).", "relaxations of a reference crystal or molecule in each functional, in our DFT code, 10 runs (1 to 8 atoms): 5 to 110 s each on 8 vCPUs (AMD EPYC).", "a search for single sites' forms with the learned potential PET-OMat-S 1.0, which only proposes structures, 3 runs (128 atoms): 140 to 201 s each on 4 vCPUs (AMD EPYC).", "r²SCAN relaxations of one site, in our DFT code, 3 runs (128 atoms): 243 to 349 s each on 8 vCPUs (AMD EPYC).", "a search for forms and paths with the learned potential PET-OMat-S 1.0, which only proposes structures (129 atoms): 571 s on 8 vCPUs (AMD EPYC).", "a stretch of the search for the lowest path, which is many r²SCAN relaxations and elastic bands, in our DFT code, 2 runs (129 atoms): 457 to 3,071 s each on 16 vCPUs (AMD EPYC).", "single points in HSE06, in our DFT code (129 atoms): 61 s on one H200."]}